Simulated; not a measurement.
{"material": "P6₃/m Si₃N₄(11-20) on F-43m ZnTe(110)", "family": "junctions of semiconductors and insulators", "design": {"substrate": "ZnTe", "film": "Si3N4", "fit": 1}, "method": "One abrupt interface between two stoichiometric slabs in vacuum, at 0 K, with the film strained to the substrate. Indices are on the axes of each space group's standard setting. Each crystal was relaxed beforehand in r²SCAN+rVV10 in VASP. The learned potential PET-MAD ranked its faces and endings, and with D3 chose the arrangement, and but for magnetic metals and some other magnets set the film's thinning and inner displacements and each slab's far face, which DFT holds as they are. r²SCAN+rVV10 in our DFT code (PAW, 480 eV, dipole correction) relaxed up to 6 Å on each side of the interface, and the same atoms of each slab alone, for up to three pairs of endings. The values are those of the pair with the highest work of separation less the cost of its two cuts, which is the potential's less what the bare slabs gain in DFT. Band edges are those of the unstrained bulk crystals in HSE06, plus any spin–orbit shift from r²SCAN in VASP, lined up by the atoms' potentials in each slab's middle, and followed to the interface along any field there.", "check_against_measurements": {"summary": "The valence offsets were compared with published measurements on 103 pairs, whatever face was measured, and the conduction offsets on 40, many of them derived from measured gaps. They were 0.91 and 0.93 eV off (root mean square). Half of the valence offsets were within 0.38 eV, but 19 missed by over 1 eV, and the worst by 3.9 eV. Sorted afterwards, those with a face that is said to be made neutral by a partly filled plane, or with a warning of a field, did no better than predicting no change, and those with a gap of over 6 eV were about 1.2 eV off. The work and the dipole are unchecked. About a fifth of the library was added after this comparison: most of its magnets, ordered alloys and semimetals, every crystal of over 24 atoms, and those with Pr, Nd or a noble gas.", "properties": {"valence offset": {"bar": "missed, with a mean error in a change of 0.92 eV, against a bar of 0.35 and 1.76 for predicting no change", "least_change_taken_as_resolved": "0.95 eV"}, "conduction offset": {"bar": "missed, with a mean error in a change of 0.70 eV, against a bar of 0.35 and 1.42 for predicting no change", "least_change_taken_as_resolved": "0.95 eV"}}}, "known_limit": "Our DFT code often warns that a k-mesh, which is shifted off Γ, lacks the crystal's symmetry. For 107 bulk crystals with that warning, the HSE06 gaps were within 0.1 eV of VASP's. Its effect on the slabs is untested.", "warnings": ["Nothing tests how far the two crystals would react in time, or whether this interface could be grown. Other faces, endings or oxygen contents can give very different values."], "caution": "Some of these results are doubtful; see the notes after them.", "substrate": {"formula": "ZnTe", "space_group": "F-43m", "lattice_lengths_A": [6.085, 6.085, 6.085], "face": "(110)", "cells_in_the_ending": 1, "outer_planes_before_relaxing": "ZnTe, ZnTe at 2.2 Å", "on_the_relaxed_bare_face": "each element's outermost atom lies at a depth of 0.0 Å for Te and 0.7 Å for Zn", "hse06_gap_eV": 2.03, "r2scan_rvv10_gap_without_spin_orbit_coupling_eV": 1.83, "spin_orbit_coupling_included": true, "bare_ionisation_energy_eV": 5.37, "bare_electron_affinity_eV": 3.34}, "film": {"formula": "Si3N4", "space_group": "P6_3/m", "lattice_lengths_A": [7.597, 7.597, 2.903], "face": "(11-20)", "cells_in_the_ending": 1, "outer_planes_before_relaxing": "N, Si₂N at 1.0 Å, N at 1.4 Å, SiN₂ at 2.4 Å (the cut goes through a plane of Si₂N₂, and leaves it partly filled, with N)", "on_the_relaxed_bare_face": "each element's outermost atom lies at a depth of 0.0 Å for N and 0.5 Å for Si", "note": "The lattice lengths are the unstrained crystal's, and the bare levels the strained film's.", "hse06_gap_eV": 5.79, "r2scan_rvv10_gap_without_spin_orbit_coupling_eV": 4.97, "spin_orbit_coupling_included": false, "bare_ionisation_energy_eV": 9.74, "bare_electron_affinity_eV": 3.95}, "fit": "2 cells of Si₃N₄(11-20) on 3 of ZnTe(110), with [0001] along [001], in 78.6 Å² and 194 atoms; the film is strained by +4.8% and −1.9% in the plane and −0.4% along its normal", "values": {"valence_offset_eV": -2.47, "conduction_offset_eV": 1.29, "work_of_separation_J_per_m2": 1.17, "shortest_distance_across_A": 1.94, "interface_dipole_eV": 1.89, "alignment": "straddling (type I), with the lower conduction edge in ZnTe and the higher valence edge in ZnTe"}, "standard_errors": {}, "definitions": {"valence_offset_eV": "The film's valence edge less the substrate's.", "conduction_offset_eV": "The film's conduction edge less the substrate's.", "work_of_separation_J_per_m2": "The energy to part the interface into two relaxed slabs, with the film still strained.", "shortest_distance_across_A": "The shortest distance between an atom of the substrate and one of the film.", "interface_dipole_eV": "How far joining raises the film's levels against the substrate's, from where a common vacuum level puts them."}, "search": ["the learned potential PET-MAD, with D3's dispersion, relaxed 32 placings of 2 pairs of endings, and has a work of separation of 1.15 J/m² for this one", "ZnTe ends, before relaxing and in one cell of its face, in ZnTe, ZnTe at 2.2 Å", "Si₃N₄ ends, before relaxing and in one cell of its face, in N, Si₂N at 1.0 Å, N at 1.4 Å, SiN₂ at 2.4 Å (the cut goes through a plane of Si₂N₂, and leaves it partly filled, with N)"], "other_endings": ["in the same DFT with Si₃N₄ ending in Si₂N, N at 1.1 Å, N at 1.4 Å, SiN₂ at 2.3 Å (the cut goes through a plane of Si₂N₂, and leaves it partly filled, with Si₂N), which ranks 1.00 J/m² behind: valence offset +0.13 eV, conduction offset +3.89 eV, dipole +1.70 eV and work of separation 0.68 J/m², with a bare ionisation energy of 6.94 eV for Si₃N₄ and Si–Zn nearest across (its joined cell's furthest atom, of Zn, moved 1.26 Å; less sure, for a field in a slab, next to no gap in the joined cell, states deep in a bare slab's gap and a rearranged joined cell)"], "bonding": "shortest distance across 1.94 Å (N–Zn, the film's atom first); contacts within 1.17 times their covalent radii and 0.7 Å of both atoms' shortest: N–Zn 2.5 per nm² at 1.94–1.99 Å, N–Te 1.3 per nm² at 2.22 Å, Si–Zn 1.3 per nm² at 2.48 Å, Si–Te 1.3 per nm² at 2.54 Å", "structure": {"cell_A": [[0.0, 6.085, 0.0], [-12.909, 0.0, 0.0], [0.0, 0.0, 51.2]], "symbols": "Zn Te Zn Te Zn Te Zn Te Zn Te Zn Te Zn Te Zn Te Zn Te Zn Te Zn Te Zn Te Zn Te Zn Te Zn Te Zn Te Zn Te Zn Te Zn Te Zn Te Zn Te Zn Te Zn Te Zn Te Zn Te Zn Te Zn Te N Si N Si N Si N N Si N N Si N Si Si N Si N N Si N N Si N N Si N Si Si N Si N N Si N N Si N N Si N Si Si N Si N N Si N N Si N N Si N Si Si N Si N N Si N N Si N Si N Si N N Si N Si N Si N N Si N N Si N Si Si N Si N N Si N N Si N N Si N Si Si N Si N N Si N N Si N N Si N Si Si N Si N N Si N N Si N N Si N Si Si N Si N N Si N N Si N Si N Si N", "substrate_atoms": 54, "positions_from_the_learned_potential_A": [[-8.61, 5.62, 7.27], [-6.46, 4.4, 6.54], [-6.46, 3.06, 8.8], [-8.61, 1.53, 8.91], [-8.61, 6.07, 11.06], [-6.45, 4.55, 11.01], [-6.45, 3.04, 13.18], [-8.61, 1.52, 13.18], [-8.61, 0.0, 15.33], [-6.45, 4.56, 15.33], [-6.45, 3.04, 17.48], [-8.61, 1.52, 17.48], [-8.64, 0.06, 19.68], [-6.51, 4.58, 19.6], [-6.66, 2.02, 22.88], [-8.93, 1.22, 22.01], [-9.2, 5.86, 25.07], [-6.57, 4.64, 22.67], [-4.31, 5.62, 7.27], [-2.15, 4.4, 6.54], [-2.15, 3.06, 8.8], [-4.31, 1.53, 8.91], [-4.3, 6.07, 11.06], [-2.15, 4.55, 11.01], [-2.15, 3.04, 13.18], [-4.3, 1.52, 13.18], [-4.3, 0.0, 15.33], [-2.15, 4.56, 15.33], [-2.15, 3.04, 17.48], [-4.3, 1.52, 17.48], [-4.33, 5.96, 19.49], [-2.1, 4.55, 19.66], [-2.1, 2.83, 21.73], [-4.43, 1.7, 21.41], [-4.16, 5.57, 22.6], [-2.12, 4.63, 23.75], [-0.01, 5.62, 7.27], [-10.76, 4.4, 6.54], [-10.76, 3.06, 8.8], [-0.0, 1.53, 8.91], [-12.91, 6.07, 11.06], [-10.76, 4.55, 11.01], [-10.76, 3.04, 13.18], [0.0, 1.52, 13.18], [0.0, 0.0, 15.33], [-10.76, 4.56, 15.33], [-10.76, 3.04, 17.48], [0.0, 1.52, 17.48], [-12.88, 0.05, 19.73], [-10.77, 4.56, 19.61], [-10.66, 3.14, 21.8], [-12.83, 1.46, 21.99], [-12.65, 0.03, 24.33], [-10.85, 4.21, 24.15], [-2.65, 0.25, 44.66], [-2.97, 4.82, 44.13], [-4.82, 4.81, 43.73], [-5.45, 0.25, 43.25], [-9.04, 4.81, 43.22], [-8.67, 0.25, 42.67], [-6.86, 0.25, 42.36], [-2.51, 4.82, 42.31], [-1.14, 4.81, 41.42], [-0.33, 0.25, 41.2], [-9.11, 0.25, 40.89], [-3.65, 4.82, 41.07], [-4.55, 0.25, 41.08], [-6.33, 0.25, 40.75], [-9.52, 4.81, 40.16], [-11.27, 4.81, 39.93], [-12.11, 0.25, 39.85], [-6.54, 4.81, 39.91], [-2.43, 4.81, 39.68], [-2.02, 0.25, 38.73], [-0.33, 0.25, 38.53], [-8.92, 4.81, 38.53], [-7.21, 4.81, 38.32], [-6.74, 0.25, 37.54], [-2.73, 0.25, 37.15], [-9.95, 4.81, 37.15], [-10.85, 0.25, 37.13], [-12.56, 0.25, 36.94], [-3.14, 4.82, 36.34], [-4.85, 4.82, 36.15], [-5.75, 0.25, 36.13], [-0.06, 4.81, 36.13], [-8.96, 4.81, 35.73], [-8.49, 0.25, 34.96], [-6.78, 0.25, 34.75], [-2.46, 4.81, 34.75], [-0.76, 4.81, 34.54], [-0.28, 0.25, 33.76], [-9.18, 0.25, 33.37], [-3.5, 4.81, 33.37], [-4.39, 0.25, 33.35], [-6.11, 0.25, 33.16], [-9.59, 4.82, 32.56], [-11.31, 4.82, 32.37], [-12.21, 0.25, 32.34], [-6.52, 4.81, 32.35], [-2.51, 4.81, 31.95], [-2.04, 0.25, 31.18], [-0.34, 0.25, 30.98], [-8.91, 4.82, 30.96], [-7.22, 4.85, 30.76], [-6.65, 0.27, 30.0], [-2.73, 0.25, 29.6], [-10.01, 4.82, 29.62], [-10.89, 0.25, 29.56], [-12.62, 0.25, 29.37], [-3.06, 4.82, 28.75], [-4.8, 4.81, 28.61], [-5.73, 0.22, 28.53], [-0.12, 4.82, 28.6], [-8.95, 4.8, 28.24], [-8.52, 0.24, 27.31], [-6.79, 0.24, 27.21], [-2.45, 4.83, 27.17], [-0.65, 4.79, 26.91], [-0.24, 0.25, 26.19], [-3.51, 4.77, 25.85], [-4.44, 0.22, 25.77], [-6.21, 0.25, 25.56], [-6.72, 4.82, 24.88], [-2.65, 3.29, 44.66], [-2.97, 1.77, 44.13], [-4.82, 1.77, 43.73], [-5.45, 3.29, 43.25], [-9.04, 1.77, 43.22], [-8.67, 3.29, 42.67], [-6.86, 3.29, 42.36], [-2.51, 1.77, 42.31], [-1.14, 1.77, 41.42], [-0.33, 3.29, 41.2], [-9.11, 3.29, 40.89], [-3.65, 1.77, 41.07], [-4.55, 3.29, 41.08], [-6.33, 3.29, 40.75], [-9.52, 1.77, 40.16], [-11.27, 1.77, 39.93], [-12.11, 3.29, 39.85], [-6.54, 1.77, 39.91], [-2.43, 1.77, 39.68], [-2.02, 3.29, 38.73], [-0.33, 3.29, 38.53], [-8.92, 1.77, 38.53], [-7.21, 1.77, 38.32], [-6.74, 3.29, 37.54], [-2.73, 3.3, 37.15], [-9.95, 1.77, 37.15], [-10.85, 3.29, 37.13], [-12.56, 3.29, 36.94], [-3.14, 1.77, 36.34], [-4.85, 1.77, 36.15], [-5.75, 3.29, 36.13], [-0.06, 1.77, 36.13], [-8.96, 1.77, 35.73], [-8.49, 3.29, 34.96], [-6.78, 3.29, 34.75], [-2.46, 1.77, 34.75], [-0.76, 1.77, 34.54], [-0.28, 3.29, 33.76], [-9.18, 3.3, 33.37], [-3.5, 1.77, 33.37], [-4.39, 3.29, 33.35], [-6.11, 3.29, 33.16], [-9.59, 1.77, 32.56], [-11.31, 1.77, 32.37], [-12.21, 3.29, 32.34], [-6.52, 1.77, 32.35], [-2.51, 1.77, 31.95], [-2.04, 3.29, 31.18], [-0.34, 3.29, 30.97], [-8.92, 1.76, 30.96], [-7.23, 1.74, 30.77], [-6.87, 3.27, 29.79], [-2.74, 3.29, 29.59], [-10.02, 1.75, 29.61], [-10.88, 3.29, 29.59], [-12.61, 3.29, 29.35], [-2.94, 1.76, 28.78], [-4.72, 1.75, 28.3], [-5.63, 3.31, 28.47], [-0.13, 1.76, 28.59], [-8.96, 1.76, 28.23], [-8.16, 3.28, 28.12], [-6.77, 3.29, 27.2], [-2.42, 1.75, 27.16], [-0.65, 1.8, 26.86], [-0.28, 3.3, 26.24], [-3.92, 1.74, 26.43], [-4.49, 3.28, 25.83], [-6.25, 3.27, 25.55], [-6.61, 1.76, 24.84]], "relaxed_positions_A": [[-8.61, 5.62, 7.27], [-6.46, 4.4, 6.54], [-6.46, 3.06, 8.8], [-8.61, 1.53, 8.91], [-8.61, 6.07, 11.06], [-6.45, 4.55, 11.01], [-6.45, 3.04, 13.18], [-8.61, 1.52, 13.18], [-8.61, 0.0, 15.33], [-6.45, 4.56, 15.33], [-6.45, 3.04, 17.48], [-8.61, 1.52, 17.48], [-8.65, 0.05, 19.69], [-6.5, 4.61, 19.57], [-6.6, 2.05, 22.8], [-8.92, 1.25, 22.06], [-9.2, 6.14, 24.72], [-6.58, 4.66, 22.59], [-4.31, 5.62, 7.27], [-2.15, 4.4, 6.54], [-2.15, 3.06, 8.8], [-4.31, 1.53, 8.91], [-4.3, 6.07, 11.06], [-2.15, 4.55, 11.01], [-2.15, 3.04, 13.18], [-4.3, 1.52, 13.18], [-4.3, 0.0, 15.33], [-2.15, 4.56, 15.33], [-2.15, 3.04, 17.48], [-4.3, 1.52, 17.48], [-4.29, 5.96, 19.48], [-2.07, 4.53, 19.67], [-2.06, 2.81, 21.76], [-4.38, 1.72, 21.4], [-4.15, 5.54, 22.49], [-2.12, 4.66, 23.71], [-0.01, 5.62, 7.27], [-10.76, 4.4, 6.54], [-10.76, 3.06, 8.8], [-0.0, 1.53, 8.91], [-12.91, 6.07, 11.06], [-10.76, 4.55, 11.01], [-10.76, 3.04, 13.18], [0.0, 1.52, 13.18], [0.0, 0.0, 15.33], [-10.76, 4.56, 15.33], [-10.76, 3.04, 17.48], [0.0, 1.52, 17.48], [-12.86, 0.05, 19.72], [-10.76, 4.54, 19.65], [-10.69, 3.17, 21.89], [-12.79, 1.44, 22.01], [-12.61, -0.02, 24.34], [-10.75, 4.17, 24.28], [-2.65, 0.29, 44.61], [-2.97, 4.85, 44.08], [-4.83, 4.85, 43.68], [-5.45, 0.29, 43.2], [-9.05, 4.85, 43.18], [-8.68, 0.28, 42.62], [-6.86, 0.29, 42.31], [-2.52, 4.85, 42.26], [-1.15, 4.85, 41.37], [-0.33, 0.28, 41.15], [-9.12, 0.28, 40.84], [-3.66, 4.85, 41.02], [-4.56, 0.29, 41.03], [-6.34, 0.29, 40.7], [-9.53, 4.85, 40.11], [-11.28, 4.85, 39.88], [-12.11, 0.28, 39.8], [-6.55, 4.85, 39.86], [-2.44, 4.85, 39.63], [-2.03, 0.29, 38.69], [-0.34, 0.28, 38.48], [-8.93, 4.85, 38.48], [-7.22, 4.85, 38.27], [-6.75, 0.28, 37.5], [-2.73, 0.29, 37.1], [-9.96, 4.85, 37.1], [-10.86, 0.28, 37.08], [-12.57, 0.28, 36.89], [-3.14, 4.85, 36.29], [-4.86, 4.85, 36.1], [-5.76, 0.29, 36.08], [-0.07, 4.84, 36.08], [-8.97, 4.85, 35.68], [-8.5, 0.28, 34.91], [-6.79, 0.28, 34.7], [-2.47, 4.85, 34.7], [-0.77, 4.85, 34.49], [-0.29, 0.28, 33.71], [-9.19, 0.29, 33.32], [-3.5, 4.85, 33.32], [-4.4, 0.28, 33.3], [-6.12, 0.28, 33.11], [-9.6, 4.85, 32.51], [-11.32, 4.85, 32.32], [-12.21, 0.29, 32.29], [-6.53, 4.84, 32.3], [-2.52, 4.85, 31.9], [-2.05, 0.28, 31.13], [-0.35, 0.29, 30.93], [-8.92, 4.85, 30.9], [-7.2, 4.86, 30.7], [-6.69, 0.3, 29.93], [-2.78, 0.28, 29.57], [-10.02, 4.87, 29.55], [-10.89, 0.3, 29.54], [-12.62, 0.29, 29.32], [-3.13, 4.86, 28.7], [-4.87, 4.85, 28.5], [-5.8, 0.25, 28.44], [-0.14, 4.87, 28.57], [-9.05, 4.87, 28.08], [-8.6, 0.32, 27.1], [-6.86, 0.29, 27.11], [-2.48, 4.87, 27.14], [-0.69, 4.82, 26.88], [-0.27, 0.29, 26.17], [-3.53, 4.81, 25.81], [-4.46, 0.26, 25.72], [-6.21, 0.29, 25.48], [-6.68, 4.85, 24.8], [-2.65, 3.33, 44.61], [-2.97, 1.81, 44.08], [-4.83, 1.81, 43.68], [-5.45, 3.33, 43.2], [-9.05, 1.8, 43.18], [-8.68, 3.33, 42.62], [-6.86, 3.33, 42.31], [-2.52, 1.81, 42.26], [-1.15, 1.8, 41.37], [-0.33, 3.33, 41.15], [-9.12, 3.33, 40.84], [-3.66, 1.81, 41.02], [-4.56, 3.33, 41.03], [-6.34, 3.33, 40.7], [-9.53, 1.8, 40.11], [-11.28, 1.8, 39.88], [-12.11, 3.33, 39.8], [-6.55, 1.81, 39.86], [-2.44, 1.81, 39.63], [-2.03, 3.33, 38.69], [-0.34, 3.33, 38.48], [-8.93, 1.81, 38.48], [-7.22, 1.81, 38.27], [-6.75, 3.33, 37.5], [-2.73, 3.33, 37.1], [-9.96, 1.8, 37.1], [-10.86, 3.32, 37.08], [-12.57, 3.32, 36.89], [-3.14, 1.81, 36.29], [-4.86, 1.81, 36.1], [-5.76, 3.33, 36.08], [-0.07, 1.8, 36.08], [-8.97, 1.81, 35.68], [-8.5, 3.33, 34.91], [-6.79, 3.33, 34.7], [-2.47, 1.81, 34.7], [-0.77, 1.81, 34.49], [-0.29, 3.33, 33.71], [-9.19, 3.33, 33.32], [-3.5, 1.8, 33.32], [-4.4, 3.32, 33.3], [-6.12, 3.32, 33.11], [-9.6, 1.81, 32.51], [-11.32, 1.81, 32.32], [-12.21, 3.33, 32.29], [-6.53, 1.8, 32.3], [-2.52, 1.81, 31.9], [-2.05, 3.33, 31.13], [-0.35, 3.33, 30.92], [-8.93, 1.81, 30.9], [-7.22, 1.8, 30.71], [-6.73, 3.31, 29.88], [-2.78, 3.33, 29.56], [-10.02, 1.81, 29.55], [-10.89, 3.34, 29.55], [-12.62, 3.33, 29.3], [-3.02, 1.8, 28.74], [-4.79, 1.8, 28.23], [-5.75, 3.35, 28.44], [-0.15, 1.8, 28.56], [-9.06, 1.83, 28.08], [-8.43, 3.35, 27.66], [-6.86, 3.33, 27.12], [-2.46, 1.78, 27.14], [-0.68, 1.84, 26.83], [-0.3, 3.34, 26.23], [-3.95, 1.78, 26.39], [-4.5, 3.31, 25.79], [-6.24, 3.32, 25.48], [-6.6, 1.8, 24.77]], "largest_force_eV_per_A": 0.07}, "notes_on_the_results": {"warnings": ["Alone, the slab of Si₃N₄ carries a field, by which its bare levels were moved 0.16 eV.", "Alone, the slab of Si₃N₄ has states deep in its gap, as a face that isn't fully reconstructed does. Its bare levels, the dipole and the work may therefore be far from a real surface's, and so may the line-up where the crystals hardly bond.", "The joined cell has rearranged, moving an atom of Zn in ZnTe by 1.6 Å, and another search could end elsewhere."]}, "run_times": ["structure search with the learned potential PET-MAD and D3 (194 atoms): 1,025 s on 16 vCPUs (AMD EPYC).", "r²SCAN+rVV10 potentials and edges of a bulk crystal in our DFT code, 2 runs (2 to 14 atoms): 4 to 7 s each on 16 vCPUs (AMD EPYC).", "HSE06 band edges of a bulk crystal in our DFT code, 2 runs (2 to 14 atoms): 12 to 26 s each on 16 vCPUs (AMD EPYC, Intel Xeon).", "r²SCAN+rVV10 relaxation of a slab in our DFT code, 5 runs (54 to 194 atoms): 61 to 2,269 s each on 16 vCPUs (AMD EPYC, Intel Xeon).", "r²SCAN+rVV10 single point of a slab in our DFT code, 5 runs (54 to 194 atoms): 40 to 313 s each on 16 vCPUs (AMD EPYC, Intel Xeon)."]}